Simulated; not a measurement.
{"series": "Pairs of Cl on a site of C with a defect between the sites in 4H-SiC, at the charge 0", "what_changes": "the partner", "about": "These values are gathered from the members' own records, and the series may have further members that aren't given here. A pair of members is compared in the methods that have both. The methods disagree on it if two put it in opposite orders, each by more than any stated margin, and it's otherwise too close to tell if one is within that margin. Signs are counted likewise. A percentage is null where the mean size is within the margin. Agreement between methods doesn't show that they're right.", "quantities": [{"quantity": "the relaxation volume, in Å³", "methods_and_checks": ["Plane-wave PAW DFT, from supercells' stresses, with each method on its own lattice. Against measurements, and as a share of their mean size, HSE06 missed the volumes of 12 dopants in Si, Ge, GaAs and diamond by 20% on average, the pressure shifts of 16 levels in Si, Ge, GaAs and InP by 19%, and the traceless dipoles of 6 defects in Si and diamond by 26%, with every clear sign right. Most of those levels' shifts are largely the band's own. No other host was checked, and so no oxide or nitride."], "members": [{"member": "an interstitial F", "HSE06": 19.7, "DD-r²SCAN": 19.9, "r²SCAN": 20.1}, {"member": "an interstitial H", "HSE06": 15.0, "DD-r²SCAN": 15.0, "r²SCAN": 15.2}, {"member": "an interstitial N", "HSE06": 16.2, "DD-r²SCAN": 16.5, "r²SCAN": 16.9}, {"member": "an interstitial O", "note": "At the charge +3 the two parts aren't bonded to each other, but lie on opposite sides of one Si.", "HSE06": 18.7, "DD-r²SCAN": 18.8, "r²SCAN": 19.2}], "agreement": {"margin": 0.7, "all methods": {"on_each_member's_sign": {"agree": 4, "disagree": 0}, "on_each_pair's_order": {"agree": 6, "disagree": 0}}, "DD-r²SCAN against HSE06": {"on_each_member's_sign": {"agree": 4, "disagree": 0}, "on_each_pair's_order": {"agree": 6, "disagree": 0}, "mean_difference": 0.15, "mean_absolute_difference_as_percent_of_the_mean_size": 0.9, "mean_absolute_difference_in_changes_between_members_as_percent_of_their_mean_size": 6.0}, "r²SCAN against HSE06": {"on_each_member's_sign": {"agree": 4, "disagree": 0}, "on_each_pair's_order": {"agree": 6, "disagree": 0}, "mean_difference": 0.45, "mean_absolute_difference_as_percent_of_the_mean_size": 2.6, "mean_absolute_difference_in_changes_between_members_as_percent_of_their_mean_size": 9.6}}}]}